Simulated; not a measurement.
{"formula": "La4Ni2Ag3", "space_group": "P2/m", "property": "plasma frequency and Fermi velocity", "method": {"name": "r²SCAN", "program": "The DFT code and BoltzTraP2 26.3.1", "known_error": "In our tests on 28 metals, its plasma frequencies missed the measured ones by 13% in the median and were mostly too high, most of all in the magnets Fe and FeSn, at 1.7 and 2.6 times the measured."}, "notes": ["BoltzTraP2 interpolated the bands from 1872 irreducible k-points. The sums over the Fermi surface are at 300 K, without spin–orbit coupling. The plasma frequency is Drude's, unscreened. All electrons are taken to have one mean free path λ, which isn't calculated. Correlations that make electrons heavier are left out."], "structure": {"cell": {"a": 7.474, "b": 3.781, "c": 8.117, "beta": 107.25}, "sites": [["La", "2m", 0.0808, 0, 0.7191], ["La", "2m", 0.3982, 0, 0.1984], ["Ni", "2n", 0.338, 0.5, 0.8978], ["Ag", "1b", 0, 0.5, 0], ["Ag", "2n", 0.3015, 0.5, 0.5116]], "relaxed_in": "r²SCAN", "starting_structure": "a guess, made by putting other elements into another crystal's structure, and relaxing or resizing it with learned potentials"}, "values": {"plasma_frequency_eV": 3.19, "rms_fermi_velocity_1e5_m_per_s": 3.45, "resistivity_times_mean_free_path_1e-16_ohm_m2": 17.5, "lowest_plasma_frequency_eV": 2.55, "highest_plasma_frequency_eV": 3.57, "resistivity_times_mean_free_path_along_best_axis_1e-16_ohm_m2": 13.9, "resistivity_times_mean_free_path_along_worst_axis_1e-16_ohm_m2": 25.1}, "ground_state": {"method": "r²SCAN", "program": "dft", "energy_above_hull_meV_per_atom": 0, "magnetic_order": "none"}, "notes_on_the_results": {"notes": ["The plasma frequency is 3.57 eV along b, 3.35 at 8° from a and 2.55 at 8° from the normal to the ab plane, with a root mean square of 3.19. On their own k-mesh, these sums have 0.79 states per eV and atom at the Fermi level.", "The resistivity times λ is 13.9 × 10⁻¹⁶ Ω m² along b, 16.8 at 3° from a and 25.1 at 3° from the normal to the ab plane, with a harmonic mean of 17.5."]}, "run_times": {"this_property": ["r²SCAN single point with band energies, 8 runs (9 atoms, 210 k-points): from 13 s (bands at 100 k-points) to 36 s (bands at 936 k-points) on 16 vCPUs (AMD EPYC), summing to 3.1 min.", "BoltzTraP2, band interpolation and Boltzmann transport, 4 runs (9 atoms, 7 bands): from 4 s (100 irreducible k-points) to 25 s (1,872 irreducible k-points) on 4 vCPUs (AMD EPYC), summing to 40 s.", "Together these used 53 vCPU-minutes."]}}